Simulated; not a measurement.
{"series": "Diffusion of P in place of Ni, with one Ni vacancy, along interfaces of NiAl (CsCl type)", "what_changes": "the liner or cap", "about": "These values are gathered from the members' own records, and the series may have further members that aren't given here. A pair of members is compared in the methods that have both. The methods disagree on it if two put it in opposite orders, each by more than any stated margin, and it's otherwise too close to tell if one is within that margin. Signs are counted likewise. A percentage is null where the mean size is within the margin. Agreement between methods doesn't show that they're right.", "quantities": [{"quantity": "migration barrier in the easiest direction, in eV", "methods_and_checks": ["r²SCAN forms and saddles in the DFT code, from a learned potential's search, with the other methods as single points on those structures, scaled to their own lattices. They're at 0 K, with one defect in a small periodic cell. Each migration barrier counts from the lowest state in its own cell, so an interface that binds the mover can have a higher one than the crystal and still carry more. A migration barrier leaves out the cost of forming the defect. Antisites weren't sought beside a guest, while one of the host's own defects stands for any small group that was found with that atom less or more. Guests weren't tried inside the liner or cap. This sort missed its lab check, of activation energies along wires' interfaces. Differences between liners or caps were off by 0.39 eV, or 128% of their measured size. Real liners and caps are often amorphous, and ours are crystals."], "members": [{"member": "coincidence interface of NiAl(110) with O-terminated α-quartz SiO2(0001)", "note": "At the interface a lone Ni vacancy's lowest route passes through antisites in r²SCAN. Those weren't sought systematically beside the guest, so the guest's barrier may be too high, and its values don't compare with that vacancy's. The clean interface already has Ni on sites of the crystal's Al (1.3 to 1.6 Å from the plane). Sites here are named by their atoms in the clean cell. So a guest or vacancy in such an atom's place is really on the other sublattice, and its binding includes that antisite's removal, while the other element in its place restores the crystal's order.", "r²SCAN": 3.01, "PBEsol": 3.01, "RPBE": 2.46}, {"member": "coincidence interface of NiAl(110) with Si-terminated 3C-SiC(111)", "note": "For P in place of Ni, with one Ni vacancy, at the interface: its route along [1-10] passes a form with an atom on another element's site, and such routes weren't sought systematically.", "r²SCAN": 3.04, "PBEsol": 2.92, "RPBE": 2.56}, {"member": "coincidence interface of NiAl(110) with Ta-terminated WC-type TaN(0001)", "note": "For P in place of Ni, with one Ni vacancy, at the interface: its route along [001] passes a form with an atom on another element's site, and such routes weren't sought systematically. At the interface a lone Ni vacancy's lowest route passes through antisites in r²SCAN. Those weren't sought systematically beside the guest, so the guest's barrier may be too high, and its values don't compare with that vacancy's.", "r²SCAN": 3.77, "PBEsol": 3.53, "RPBE": 3.22}], "agreement": {"margin": 0.05, "all methods": {"on_each_member's_sign": {"agree": 3, "disagree": 0}, "on_each_pair's_order": {"agree": 2, "disagree": 1}}, "PBEsol against r²SCAN": {"on_each_member's_sign": {"agree": 3, "disagree": 0}, "on_each_pair's_order": {"agree": 2, "disagree": 0, "too_close_to_tell": 1}, "mean_difference": -0.12, "mean_absolute_difference_as_percent_of_the_mean_size": 3.7, "mean_absolute_difference_in_changes_between_members_as_percent_of_their_mean_size": 31.6}, "RPBE against r²SCAN": {"on_each_member's_sign": {"agree": 3, "disagree": 0}, "on_each_pair's_order": {"agree": 2, "disagree": 0, "too_close_to_tell": 1}, "mean_difference": -0.527, "mean_absolute_difference_as_percent_of_the_mean_size": 16.1, "mean_absolute_difference_in_changes_between_members_as_percent_of_their_mean_size": 9.2}}}, {"quantity": "segregation energy of the lowest state, in eV (negative where it's bound)", "methods_and_checks": ["r²SCAN forms and saddles in the DFT code, from a learned potential's search, with the other methods as single points on those structures, scaled to their own lattices. They're at 0 K, with one defect in a small periodic cell. Each migration barrier counts from the lowest state in its own cell, so an interface that binds the mover can have a higher one than the crystal and still carry more. A migration barrier leaves out the cost of forming the defect. Antisites weren't sought beside a guest, while one of the host's own defects stands for any small group that was found with that atom less or more. Guests weren't tried inside the liner or cap. This sort missed its lab check, of activation energies along wires' interfaces. Differences between liners or caps were off by 0.39 eV, or 128% of their measured size. Real liners and caps are often amorphous, and ours are crystals. "], "members": [{"member": "coincidence interface of NiAl(110) with O-terminated α-quartz SiO2(0001)", "note": "For P in place of Ni, with one Ni vacancy, in the perfect crystal: its route in any direction passes a form with an atom on another element's site, and such routes weren't sought systematically. At the interface a lone Ni vacancy's lowest route passes through antisites in r²SCAN. Those weren't sought systematically beside the guest, so the guest's barrier may be too high, and its values don't compare with that vacancy's. The clean interface already has Ni on sites of the crystal's Al (1.3 to 1.6 Å from the plane). Sites here are named by their atoms in the clean cell. So a guest or vacancy in such an atom's place is really on the other sublattice, and its binding includes that antisite's removal, while the other element in its place restores the crystal's order.", "r²SCAN": -4.91, "PBEsol": -4.45, "RPBE": -4.26}, {"member": "coincidence interface of NiAl(110) with Si-terminated 3C-SiC(111)", "note": "For P in place of Ni, with one Ni vacancy, at the interface: its route along [1-10] passes a form with an atom on another element's site, and such routes weren't sought systematically. For P in place of Ni, with one Ni vacancy, in the perfect crystal: its route in any direction passes a form with an atom on another element's site, and such routes weren't sought systematically.", "r²SCAN": -1.84, "PBEsol": -1.52, "RPBE": -1.6}, {"member": "coincidence interface of NiAl(110) with Ta-terminated WC-type TaN(0001)", "note": "For P in place of Ni, with one Ni vacancy, at the interface: its route along [001] passes a form with an atom on another element's site, and such routes weren't sought systematically. For P in place of Ni, with one Ni vacancy, in the perfect crystal: its route in any direction passes a form with an atom on another element's site, and such routes weren't sought systematically. At the interface a lone Ni vacancy's lowest route passes through antisites in r²SCAN. Those weren't sought systematically beside the guest, so the guest's barrier may be too high, and its values don't compare with that vacancy's.", "r²SCAN": -2.53, "PBEsol": -2.36, "RPBE": -2.26}], "agreement": {"margin": 0.05, "all methods": {"on_each_member's_sign": {"agree": 3, "disagree": 0}, "on_each_pair's_order": {"agree": 3, "disagree": 0}}, "PBEsol against r²SCAN": {"on_each_member's_sign": {"agree": 3, "disagree": 0}, "on_each_pair's_order": {"agree": 3, "disagree": 0}, "mean_difference": 0.317, "mean_absolute_difference_as_percent_of_the_mean_size": 10.2, "mean_absolute_difference_in_changes_between_members_as_percent_of_their_mean_size": 9.4}, "RPBE against r²SCAN": {"on_each_member's_sign": {"agree": 3, "disagree": 0}, "on_each_pair's_order": {"agree": 3, "disagree": 0}, "mean_difference": 0.387, "mean_absolute_difference_as_percent_of_the_mean_size": 12.5, "mean_absolute_difference_in_changes_between_members_as_percent_of_their_mean_size": 13.4}}}, {"quantity": "migration barrier in the easiest direction less the perfect crystal's, in eV", "methods_and_checks": ["r²SCAN forms and saddles in the DFT code, from a learned potential's search, with the other methods as single points on those structures, scaled to their own lattices. They're at 0 K, with one defect in a small periodic cell. Each migration barrier counts from the lowest state in its own cell, so an interface that binds the mover can have a higher one than the crystal and still carry more. A migration barrier leaves out the cost of forming the defect. Antisites weren't sought beside a guest, while one of the host's own defects stands for any small group that was found with that atom less or more. Guests weren't tried inside the liner or cap. This sort missed its lab check, of activation energies along wires' interfaces. Differences between liners or caps were off by 0.39 eV, or 128% of their measured size. Real liners and caps are often amorphous, and ours are crystals."], "members": [{"member": "coincidence interface of NiAl(110) with O-terminated α-quartz SiO2(0001)", "note": "For P in place of Ni, with one Ni vacancy, in the perfect crystal: its route in any direction passes a form with an atom on another element's site, and such routes weren't sought systematically. At the interface a lone Ni vacancy's lowest route passes through antisites in r²SCAN. Those weren't sought systematically beside the guest, so the guest's barrier may be too high, and its values don't compare with that vacancy's. The clean interface already has Ni on sites of the crystal's Al (1.3 to 1.6 Å from the plane). Sites here are named by their atoms in the clean cell. So a guest or vacancy in such an atom's place is really on the other sublattice, and its binding includes that antisite's removal, while the other element in its place restores the crystal's order.", "r²SCAN": 1.03, "PBEsol": 1.06, "RPBE": 0.65}, {"member": "coincidence interface of NiAl(110) with Si-terminated 3C-SiC(111)", "note": "For P in place of Ni, with one Ni vacancy, at the interface: its route along [1-10] passes a form with an atom on another element's site, and such routes weren't sought systematically. For P in place of Ni, with one Ni vacancy, in the perfect crystal: its route in any direction passes a form with an atom on another element's site, and such routes weren't sought systematically.", "r²SCAN": 1.05, "PBEsol": 0.97, "RPBE": 0.74}, {"member": "coincidence interface of NiAl(110) with Ta-terminated WC-type TaN(0001)", "note": "For P in place of Ni, with one Ni vacancy, at the interface: its route along [001] passes a form with an atom on another element's site, and such routes weren't sought systematically. For P in place of Ni, with one Ni vacancy, in the perfect crystal: its route in any direction passes a form with an atom on another element's site, and such routes weren't sought systematically. At the interface a lone Ni vacancy's lowest route passes through antisites in r²SCAN. Those weren't sought systematically beside the guest, so the guest's barrier may be too high, and its values don't compare with that vacancy's.", "r²SCAN": 1.78, "PBEsol": 1.58, "RPBE": 1.4}], "agreement": {"margin": 0.05, "all methods": {"on_each_member's_sign": {"agree": 3, "disagree": 0}, "on_each_pair's_order": {"agree": 2, "disagree": 1}}, "PBEsol against r²SCAN": {"on_each_member's_sign": {"agree": 3, "disagree": 0}, "on_each_pair's_order": {"agree": 2, "disagree": 0, "too_close_to_tell": 1}, "mean_difference": -0.0833, "mean_absolute_difference_as_percent_of_the_mean_size": 8.0, "mean_absolute_difference_in_changes_between_members_as_percent_of_their_mean_size": 30.7}, "RPBE against r²SCAN": {"on_each_member's_sign": {"agree": 3, "disagree": 0}, "on_each_pair's_order": {"agree": 2, "disagree": 0, "too_close_to_tell": 1}, "mean_difference": -0.357, "mean_absolute_difference_as_percent_of_the_mean_size": 27.7, "mean_absolute_difference_in_changes_between_members_as_percent_of_their_mean_size": 9.3}}}, {"quantity": "activation energy of that mover's dilute flux in the easiest direction less the perfect crystal's, in eV (with the segregation energy counted)", "methods_and_checks": ["r²SCAN forms and saddles in the DFT code, from a learned potential's search, with the other methods as single points on those structures, scaled to their own lattices. They're at 0 K, with one defect in a small periodic cell. Each migration barrier counts from the lowest state in its own cell, so an interface that binds the mover can have a higher one than the crystal and still carry more. A migration barrier leaves out the cost of forming the defect. Antisites weren't sought beside a guest, while one of the host's own defects stands for any small group that was found with that atom less or more. Guests weren't tried inside the liner or cap. This sort missed its lab check, of activation energies along wires' interfaces. Differences between liners or caps were off by 0.39 eV, or 128% of their measured size. Real liners and caps are often amorphous, and ours are crystals. "], "members": [{"member": "coincidence interface of NiAl(110) with O-terminated α-quartz SiO2(0001)", "note": "For P in place of Ni, with one Ni vacancy, in the perfect crystal: its route in any direction passes a form with an atom on another element's site, and such routes weren't sought systematically. At the interface a lone Ni vacancy's lowest route passes through antisites in r²SCAN. Those weren't sought systematically beside the guest, so the guest's barrier may be too high, and its values don't compare with that vacancy's. The clean interface already has Ni on sites of the crystal's Al (1.3 to 1.6 Å from the plane). Sites here are named by their atoms in the clean cell. So a guest or vacancy in such an atom's place is really on the other sublattice, and its binding includes that antisite's removal, while the other element in its place restores the crystal's order.", "r²SCAN": -3.89, "PBEsol": -3.39, "RPBE": -3.61}, {"member": "coincidence interface of NiAl(110) with Si-terminated 3C-SiC(111)", "note": "For P in place of Ni, with one Ni vacancy, at the interface: its route along [1-10] passes a form with an atom on another element's site, and such routes weren't sought systematically. For P in place of Ni, with one Ni vacancy, in the perfect crystal: its route in any direction passes a form with an atom on another element's site, and such routes weren't sought systematically.", "r²SCAN": -0.78, "PBEsol": -0.55, "RPBE": -0.86}, {"member": "coincidence interface of NiAl(110) with Ta-terminated WC-type TaN(0001)", "note": "For P in place of Ni, with one Ni vacancy, at the interface: its route along [001] passes a form with an atom on another element's site, and such routes weren't sought systematically. For P in place of Ni, with one Ni vacancy, in the perfect crystal: its route in any direction passes a form with an atom on another element's site, and such routes weren't sought systematically. At the interface a lone Ni vacancy's lowest route passes through antisites in r²SCAN. Those weren't sought systematically beside the guest, so the guest's barrier may be too high, and its values don't compare with that vacancy's.", "r²SCAN": -0.75, "PBEsol": -0.78, "RPBE": -0.86}], "agreement": {"margin": 0.05, "all methods": {"on_each_member's_sign": {"agree": 3, "disagree": 0}, "on_each_pair's_order": {"agree": 2, "disagree": 0, "too_close_to_tell": 1}}, "PBEsol against r²SCAN": {"on_each_member's_sign": {"agree": 3, "disagree": 0}, "on_each_pair's_order": {"agree": 2, "disagree": 0, "too_close_to_tell": 1}, "mean_difference": 0.233, "mean_absolute_difference_as_percent_of_the_mean_size": 14.0, "mean_absolute_difference_in_changes_between_members_as_percent_of_their_mean_size": 16.9}, "RPBE against r²SCAN": {"on_each_member's_sign": {"agree": 3, "disagree": 0}, "on_each_pair's_order": {"agree": 2, "disagree": 0, "too_close_to_tell": 1}, "mean_difference": 0.03, "mean_absolute_difference_as_percent_of_the_mean_size": 8.7, "mean_absolute_difference_in_changes_between_members_as_percent_of_their_mean_size": 12.4}}}]}